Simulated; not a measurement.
{"formula": "ZrV3S6", "space_group": "P6_322", "property": "magnetic ground state among collinear orders", "method": {"name": "r²SCAN", "program": "dft", "known_error": "On metals of V to Ni other than oxides and halides in our tests, it told rightly whether a magnet has a net moment or is an antiferromagnet in 82 of 96, made strong magnets' net moments 14% too large on average, and gave moments to 13 of 22 that have no magnetic order. Its competing phases and elements may have used any of our builds. Put on one zero, their energies agreed within 0.13 meV per atom in nine of ten, but about one magnetic run in fifty ended in another state."}, "notes": ["The moments are spins alone, and a site's is that within a sphere whose radius is about 0.4 of its atom's shortest bond.", "A label such as V1 counts that element's sites, in the structure's order.", "The polarisation is averaged over about 0.1 eV.", "Without a U, r²SCAN can turn an insulating sulfide or selenide with moments into a metal, as r²SCAN did GaV₄S₈ in our tests, though most such metals had no gap in HSE06 either.", "r²SCAN can give a metal moments that are too large, or that the real one lacks, and can choose the wrong order."], "caution": "Some of these results are doubtful; see the notes after them.", "structure": {"cell": {"a": 5.767, "c": 12.587}, "sites": [["Zr", "2c", "1/3", "2/3", 0.25], ["V", "2a", 0, 0, 0], ["V", "4f", "1/3", "2/3", 0.5008], ["S", "12i", -0.0001, 0.3338, 0.1166]], "relaxed_in": "r²SCAN", "starting_structure": "a guess, made by putting other elements into a known structure and scaling its cell"}, "values": {"magnetic_order": "ferrimagnetic", "kind_of_order_is_decided_in_this_method": true, "net_moment_μB_per_formula_unit": 1.0, "magnetisation_T": 0.064, "site_moments_μB": {"Zr": 0.05, "V1": -1.61, "V2": 1.28}, "spin_polarisation_at_fermi_level_percent": 100, "whole_band_gap_of_the_insulating_spin_eV": 0.54, "list_of_orders": [{"order": "the ground state's order (spins opposed in all of the V1–V2 pairs at 3.33 Å, none of the V2–V2 pairs at 6.27 Å and none of the V1–V1 pairs at 6.29 Å)", "energy_meV_per_magnetic_atom": 0}, {"order": "spins opposed in all of the V1–V2 pairs at 3.33 Å, all of the V2–V2 pairs at 6.27 Å and all of the V1–V1 pairs at 6.29 Å", "energy_meV_per_magnetic_atom": 6.2}, {"order": "spins opposed in 3/4 of the V1–V2 pairs at 3.33 Å, half of the V2–V2 pairs at 6.27 Å and all of the V1–V1 pairs at 6.29 Å", "energy_meV_per_magnetic_atom": 8.2}]}, "ground_state": {"method": "r²SCAN", "program": "dft", "energy_above_hull_meV_per_atom": 166}, "notes_on_the_results": {"notes": ["By their coarse meshes of k-points, the list's energies can be several meV off.", "Spins are opposed in all of the V1–V2 pairs at 3.33 Å and in none of the V2–V2 pairs at 3.33 Å.", "This is the lowest state found from 19 collinear starts. The list's distances and energies, per V, are from rougher runs with fewer k-points, on the structure relaxed from parallel spins. Some spins of a parallel start turned over by themselves, so there is no relaxed parallel state to compare with. The list leaves out further states, from +11.2 up.", "It is a half-metal, with its gap in the minority spin."]}}